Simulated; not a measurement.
{"formula": "SrMn6Ge6", "space_group": "Cmmm", "property": "altermagnetism and spin splitting", "method": {"name": "r²SCAN", "program": "dft", "known_error": "Its classing of a given order agreed with a second analysis for all 137 antiferromagnets in our tests, so it is as sure as the calculated order and structure."}, "notes": ["The remaining notes are on the crystal's structure and ground state.", "r²SCAN can give a metal moments that are too large, or that the real one lacks, and can choose the wrong order.", "r²SCAN's large moments on Mn made several metals' volumes over 5% too large in our tests."], "caution": "The crystal's structure or ground state is in some doubt; see the notes after the results.", "values": {"is_altermagnet": false, "largest_spin_moment_within_a_sphere_μB": 3.62}, "structure": {"cell": {"a": 5.556, "b": 9.629, "c": 8.237}, "sites": [["Sr", "2a", 0, 0, 0], ["Mn", "4l", 0, 0.5, 0.2659], ["Mn", "8m", 0.25, 0.25, 0.2521], ["Ge", "4i", 0, 0.3387, 0], ["Ge", "4j", 0, 0.3206, 0.5], ["Ge", "4k", 0, 0, 0.3507]], "relaxed_in": "r²SCAN", "starting_structure": "a guess, made by putting other elements into another crystal's structure, and relaxing or resizing it with learned potentials"}, "ground_state": {"method": "r²SCAN", "program": "dft", "energy_above_hull_meV_per_atom": 128, "magnetic_order": "antiferromagnetic"}, "notes_on_the_results": {"notes": ["In the calculated order, spins are opposed in all of the Mn1–Mn2 pairs at 2.78 Å and in none of the Mn1–Mn1 pairs at 3.86 Å. An element's sites are numbered as they come in the structure. The real crystal's pattern can be another.", "It isn't an altermagnet, since a translation takes one spin's atoms to the other's, which makes the two spins' bands the same at every k-point. None of the orders that were searched is one.", "The remaining notes are on the crystal's structure and ground state.", "The crystal's relaxation began in space group P6/mmm with 13 atoms in the primitive cell, and didn't keep that symmetry.", "A non-collinear magnetic order, of which none was calculated, is likely to be lower."]}}